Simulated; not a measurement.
{"formula": "FrAg(NO3)2", "space_group": "C2/m", "property": "effective masses", "method": {"name": "r²SCAN without spin–orbit coupling or phonons, as the bare bands' conductivity masses, averaged over each edge's carriers at 300 K", "program": "The DFT code and BoltzTraP2 26.3.1"}, "notes": ["A carrier's mass is the harmonic mean over directions.", "The distance to the next band is the least at one k-point, among the states within 0.1 eV of the edge.", "Spin–orbit coupling on its heavy atoms can change the masses markedly.", "Values are capped at 50 mₑ. A heavier mass is only rough, and the interpolation's noise can make it far too light.", "Coordinates of k are in the reciprocal axes of the conventional cell.", "The remaining notes are on the crystal's structure and ground state.", "Nearly all the compounds of Fr from which the hull is built are copies of like elements' compounds, so a missing competing phase is likelier than usual.", "r²SCAN puts Cu's and Ag's filled d levels too high, so such a compound's gap is typically 0.8 to 1.5 eV too narrow, and can close."], "caution": "Some of these results are doubtful; see the notes after them.", "structure": {"cell": {"a": 20.844, "b": 5.669, "c": 5.509, "beta": 95.35}, "sites": [["Fr", "4i", 0.0915, 0, 0.2822], ["Ag", "4i", 0.3219, 0, 0.1827], ["N", "4i", 0.2596, 0, 0.6666], ["N", "4i", 0.4603, 0, 0.2356], ["O", "4i", 0.218, 0, 0.8147], ["O", "4i", 0.2424, 0, 0.4409], ["O", "4i", 0.3186, 0, 0.7392], ["O", "4i", 0.4802, 0, 0.7426], ["O", "8j", 0.0708, 0.3085, 0.7759]], "relaxed_in": "r²SCAN", "starting_structure": "a guess, made by putting other elements into another crystal's structure, with its cell estimated from like compounds, by learned potentials and a fit to DFT's volumes"}, "values": {"electron_mass_mₑ": 3.9, "electron_masses_by_direction_mₑ": {"along c": 2.1, "along b": 3.8, "normal to the bc plane": "over 50"}, "electron_density_of_states_mass_mₑ": 7.0, "effective_density_of_conduction_states_at_300_K_per_cm3": 4.6e+20, "conduction_bottom_at": "near k = (0, 0.43, 0)", "distance_to_the_next_conduction_band_eV": 0.0, "hole_mass_mₑ": 8.7, "hole_masses_by_direction_mₑ": {"along c": 3.6, "along b": 16, "normal to the bc plane": "over 50"}, "hole_density_of_states_mass_mₑ": 17, "effective_density_of_valence_states_at_300_K_per_cm3": 1.7e+21, "valence_top_at": "zone-boundary point k = (0.5, 0.5, 0)", "distance_to_the_next_valence_band_eV": 0.0}, "ground_state": {"method": "r²SCAN", "program": "dft", "energy_above_hull_meV_per_atom": 0, "magnetic_order": "none"}, "notes_on_the_results": {"notes": ["Electrons, whose edge lies at a point near k = (0, 0.43, 0): 2.06 mₑ along c, 3.80 along b and 61 normal to the bc plane, with a harmonic mean of 3.92. Their density-of-states mass, with all bands and valleys, is 7.00 mₑ. At the edge's own wavevector, the next band lies 0.03 eV higher. Among the states within 0.1 eV of the edge, that vertical distance falls to zero.", "The valence band comes within 0.02 eV of its top at a point near k = (0, 0.43, 0) too.", "Holes, whose edge lies at the zone-boundary point k = (0.5, 0.5, 0): 3.62 mₑ along c, 16.3 along b and 160 normal to the bc plane, with a harmonic mean of 8.73. Their band comes within 0.02 eV of that edge at a point near k = (0, 0.43, 0), where the gap counts as direct. Their density-of-states mass, with all bands and valleys, is 16.7 mₑ. At the edge's own wavevector, the next band lies 0.01 eV lower. Among the states within 0.1 eV of the edge, that vertical distance falls to zero.", "HSE06 puts the conduction bottom at zone-boundary point k = (0.5, 0.5, 0), so the electrons' masses may differ from these."], "on_the_method": {"known_error": "We have no test on bands as narrow as its electrons' and holes', whose masses depend strongly on the functional, and whose real carriers often hop as small polarons."}}, "run_times": {"this_property": ["r²SCAN single point with band energies, 5 runs (20 atoms, 35 k-points): from 8 s (bands at 50 k-points) to 36 s (bands at 320 k-points) on 16 vCPUs (AMD EPYC), summing to 2.0 min.", "r²SCAN single point with band energies (20 atoms, 35 k-points, bands at 2 k-points): 29 s on 4 vCPUs (Intel Xeon).", "BoltzTraP2, band interpolation and Boltzmann transport (20 atoms, 7 bands, 559 irreducible k-points): 6 s on 4 vCPUs (AMD EPYC).", "Together these used 34 vCPU-minutes."]}}